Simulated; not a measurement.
{"formula": "Y4MgSn4", "space_group": "Pnma", "property": "Bader charges", "method": {"name": "r²SCAN, with Bader's analysis of the density", "program": "our DFT code", "known_error": "In our tests on over 100 crystals, our DFT code's and VASP's mean charges of an element differed by 0.01 e in the median, and by about 0.3 e at most, in perchlorates, where our DFT code's match a calculation with all the electrons."}, "notes": ["Sites are numbered by element in the order of the structure's list, and are given only where an element's atoms differ by 0.05 e or more.", "A Bader charge is not an oxidation state: in a salt it's usually smaller, and in an alloy it also counts how the atoms share the space.", "Our own script averages the atoms' charges, and gives any maximum of the density on a bond between two like atoms of a non-metal or metalloid to those atoms.", "Electrons between the atoms, as in an electride, count as an atom's unless the density has a maximum there.", "The values leave out spin–orbit coupling."], "values": {"mean_charges_e": {"Y": 1.55, "Mg": 1.47, "Sn": -1.91}, "charges_of_unlike_sites_e": {"Y1": 1.58, "Y2": 1.51, "Sn1": -1.96, "Sn2": -1.87, "Sn3": -1.91}, "mean_basin_volumes_Å3": {"Y": 18.1, "Mg": 7.9, "Sn": 40.3}}, "structure": {"cell": {"a": 7.622, "b": 15.481, "c": 8.194}, "sites": [["Y", "8d", 0.0008, 0.0918, 0.1833], ["Y", "8d", 0.1637, 0.6278, 0.3297], ["Mg", "4c", 0.1635, 0.25, 0.4912], ["Sn", "4c", 0.0244, 0.25, 0.9065], ["Sn", "4c", 0.3023, 0.25, 0.1508], ["Sn", "8d", 0.182, 0.0378, 0.5371]], "relaxed_in": "r²SCAN", "starting_structure": "a guess, made by putting other elements into another crystal's structure, and relaxing or resizing it with learned potentials"}, "ground_state": {"method": "r²SCAN", "program": "our DFT code", "energy_above_hull_meV_per_atom": 0, "magnetic_order": "none"}, "run_times": {"this_property": ["Our DFT code, r²SCAN single point with Bader charges (36 atoms, 100 k-points): 73 s on 16 vCPUs (Intel Xeon)."]}}